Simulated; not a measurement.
{"reaction": "MoI4 + Si2H6 → Mo(SiH3)2I4", "what": "Oxidative addition in the gas: the metal inserts into the Si–SiH3 bond of Si2H6.", "about": "One reaction of two uncharged molecules in the gas. The first is a precursor for atomic layer or chemical vapour deposition, a fragment of one or the product of its earlier exchanges, and the other a co-reactant, etchant, by-product or radical that it may meet. Such reactions run where doses overlap, and are only analogues of those on a surface. The reaction was listed by rule, so the same pair may react faster in another way, and its molecules may never have been made. Each is taken as a monomer, though some, such as BH3 and many of Al's, dimerise. Formulas show which atoms are joined, and no multiple bonds.", "method": {"program": "PySCF 2.15.1, in Gaussian basis sets with density fitting. Elements beyond Kr have scalar-relativistic core potentials, and lighter ones no relativity.", "search": "The learned potential OrbMol-v2 searched each molecule's shapes, conformers and spins. It sought the path from random guesses with the bonds half made, and by drawing the free molecules together, and followed each saddle down on both sides. Isomers of one complex are taken to interconvert freely.", "structures": "The lowest few forms of each molecule and the lowest path's saddles were relaxed in ωB97X-D3(BJ), in def2-TZVP with def2-SVP on C and H. So were that path's intermediates, and the reactants' complex and the deepest one where the potential binds them by over 34 kJ/mol, in one whole spin. That functional also gave the harmonic vibrations (by finite differences), the dipoles, the Mayer bond orders and the Hirshfeld charges, whose free atoms are spherical, spin-restricted Hartree–Fock ones. A structure that is marked as repeated is ωB97X-V's instead, as are its vibrations.", "energies": "Single points on those structures in def2-TZVPD, with no counterpoise correction. ωB97M-V is the main method, and each molecule has the spin that is lowest in it. Open shells are unrestricted, and so is a singlet saddle, pair's complex or molecule with a partly filled d shell, where ωB97X-D3(BJ) finds that lower. Those states were tested for stability only in that functional, from which the others start. The d⁰ molecules of Cr, Ru and Os were tested too, unless a doubt says otherwise, but are taken as open shells only where all four functionals prefer that by 8 kJ/mol or more, since exact exchange favours it. Other singlet molecules are restricted and untested. r²SCAN has no exact exchange, and usually puts barriers too low. Spin–orbit coupling is left out, but for the levels of free O, OH and halogen atoms, which are from separate first-order PBE0 runs in our DFT code.", "thermal_terms": "Ideal gases at 1 bar, of rigid rotors with unscaled harmonic vibrations, each in one conformer. The entropy of modes under about 100 cm⁻¹ is damped by Grimme's formula. All the methods share these terms."}, "known_errors": ["Against measurements on small molecules, ωB97M-V missed three of our five marks. Its reaction enthalpies are off by 7 kJ/mol on average (8%) in 27 cases with no transition metal, which passed, and by 20 (24%) in 14 with one, which missed. Its 16 rates of abstraction are off threefold on average, which passed. Its 12 other rates are off twentyfold, and their changes between like cases by 106%, which missed. The worst are its only two of transition metals: Ti(NMe2)4 with NH3 is ten million times too slow, for no known reason, and Fe(CO)4 with H2, which changes spin, 20,000 times too fast. Its 20 activation energies are off by 7 kJ/mol (42%), which missed. In that order CCSD(T), which lacks that Ti case, is off by 6%, 16%, elevenfold, eightfold and 21%. Four more cases have no calculated rate. Nearly all the rates are of silanes and germanes, and none is of Mo, W, Ru, Rh or Ir, nor of an exchange between centres, a silylation, an addition to an oxo or a transfer of O.", "In 47 random cases with a rate, most of them small, a separate search from other random starts gave one over ten times higher in 1 (2%), by 300,000 times, and over ten times lower in 2.", "DFT refines only the potential's lowest saddle for a stage, unless that fails. "], "molecules": {"MoI4": {"spin": "triplet", "other_spins_over_it_kJ_mol": {"singlet, as one determinant that mixes spins (⟨S²⟩ is 1.01 in ωB97M-V), so the pure spin's gap can be twice this": {"ωB97M-V": 33.4, "PW6B95-D3(BJ)": 30.6, "PBE0-D3(BJ)": 33.5, "r²SCAN-D4": 39.8}}, "charges_e": ["Mo +0.34"], "dipole_D": 0.0, "symmetry_number": 12}, "Si2H6": {"spin": "singlet", "reacting_bonds": ["Si–Si 2.33 Å, order 0.95"], "charges_e": ["Si +0.20"], "dipole_D": 0.0, "symmetry_number": 6}, "Mo(SiH3)2I4": {"spin": "singlet", "reacting_bonds": ["Mo–Si 2.56 Å, order 0.80"], "charges_e": ["Mo +0.32"], "dipole_D": 0.57, "symmetry_number": 2}}, "the_parted_bond_in_the_product": "Si–Si 2.92 Å, order 0.10", "reaction_enthalpy_at_298_K_kJ_mol": {"ωB97M-V": 116.5, "PW6B95-D3(BJ)": 80.6, "PBE0-D3(BJ)": 98.4, "r²SCAN-D4": 123.0, "range": "42.4 kJ/mol, 41% of their mean size", "signs": "agree"}, "of_which_zero_point_kJ_mol": 13.1, "reaction_entropy_at_298_K_J_mol_K": -184.2, "ωB97M-V_reaction_free_energy_at_1_bar_kJ_mol": {"100 °C": 185.2, "200 °C": 203.4, "300 °C": 221.5, "400 °C": 239.3}, "paths": [{"whole_spin": "singlet", "tries": 192, "path": "The lowest found, which DFT didn't confirm whole, so it has no rate. A lower one may exist.", "stages": [{"repeated": "So it was repeated in ωB97X-V, which gave any structure and vibrations here.", "saddle_between": "the reactants' complex and an intermediate with both the old and the new bonds, by descents in DFT", "imaginary_mode_cm-1": "66i", "enthalpy_over_the_free_reactants_at_298_K_kJ_mol": {"ωB97M-V": 24.1, "PW6B95-D3(BJ)": 6.0, "PBE0-D3(BJ)": 15.7, "r²SCAN-D4": 38.3, "range": "32.3 kJ/mol, 154% of their mean size", "signs": "agree"}, "of_which_zero_point_kJ_mol": 6.3, "entropy_at_298_K_J_mol_K": -179.8, "parting": ["Si–Si 2.35 Å, order 0.89"], "forming": ["Mo–Si 3.45 Å, order 0.11", "Mo–Si 3.04 Å, order 0.24"], "other_bonds_between_the_two": ["Mo–H 1.99 Å, order 0.26"], "charge_on_the_first_reactants_atoms_e": -0.02, "spin_on_them": -0.04, "structure_Å": "Mo 0.00 0.00 0.00; I 2.51 0.86 0.01; I 0.30 -1.91 1.72; I -1.89 -1.15 -1.46; I -1.26 1.70 1.45; Si 1.38 -0.79 -3.06; H 0.67 -1.53 -4.13; H 1.33 -1.60 -1.80; H 2.80 -0.56 -3.42; Si 0.32 1.29 -2.73; H -0.24 1.48 -1.31; H -0.88 1.47 -3.58; H 1.25 2.44 -2.87"}, {"repeated": "So it was repeated in ωB97X-V, which gave any structure and vibrations here.", "no_saddle_in_DFT": "The potential has one between an intermediate with both the old and the new bonds and the product. DFT converged one from it, but its descents didn't reach those minima.", "electronic_energy_of_the_potentials_saddle_over_the_free_reactants_kJ_mol": {"ωB97M-V": 94.1, "PW6B95-D3(BJ)": 63.5, "PBE0-D3(BJ)": 76.4, "r²SCAN-D4": 92.0, "range": "30.6 kJ/mol, 38% of their mean size", "signs": "agree"}}]}, {"whole_spin": "triplet", "tries": 240, "path": "None was found, which doesn't show that the reaction is slow.", "lowest_complexes_found": [{"what": "the reactants' complex", "enthalpy_over_the_free_reactants_at_298_K_kJ_mol": {"ωB97M-V": -10.6, "PW6B95-D3(BJ)": -17.1, "PBE0-D3(BJ)": -13.3, "r²SCAN-D4": -3.9, "range": "13.2 kJ/mol, 118% of their mean size", "signs": "agree"}, "entropy_at_298_K_J_mol_K": -124.4, "parting": ["Si–Si 2.33 Å, order 0.94"], "forming": ["Mo–Si 4.88 Å, order 0.00", "Mo–Si 4.42 Å, order 0.00"], "charge_on_the_first_reactants_atoms_e": 0.1, "spin_on_them": 1.99}]}], "doubts": ["Some of these results are doubtful; see the notes after them."], "notes_on_the_results": {"doubts": ["In ωB97X-D3(BJ) Mo(SiH3)2I4 has a singlet form at least 31 kJ/mol lower, in which a new Si–Si bond has formed, so it may not last.", "The singlet saddle mixes spins (⟨S²⟩ is 1.01 in ωB97M-V, for 0), so one determinant describes it poorly, and nothing was projected out."]}, "run_times": ["search over shapes, conformers and spins, with the learned potential OrbMol-v2, 3 runs (5 to 13 atoms): 13 to 38 s each on 4 vCPUs (AMD EPYC, Intel Xeon).", "ωB97X-D3(BJ) relaxations and vibrations, and single points in four functionals, in PySCF, 2 runs (5 to 13 atoms): 4,127 to 7,653 s each on 16 vCPUs (AMD EPYC).", "ωB97X-D3(BJ) relaxations and vibrations, and single points in four functionals, in PySCF (8 atoms): 60 s on 4 vCPUs (AMD EPYC).", "search for a reaction's path, with the learned potential OrbMol-v2, 4 runs (13 atoms): 259 to 595 s each on 16 vCPUs (AMD EPYC, Intel Xeon).", "ωB97X-D3(BJ) saddle search and vibrations, and single points in four functionals, in PySCF, 2 runs (13 atoms): 12,871 to 17,414 s each on 16 vCPUs (AMD EPYC).", "ωB97X-V saddle search and vibrations, and single points in four functionals, in PySCF, 2 runs (13 atoms): 11,663 to 28,222 s each on 32 vCPUs (AMD EPYC).", "ωB97X-D3(BJ) relaxation of a complex, its vibrations, and single points in four functionals, in PySCF (13 atoms): 2,751 s on 16 vCPUs (Intel Xeon)."]}